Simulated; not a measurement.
{"material": "Fm-3m SrO(100) on F-43m AlAs(100)", "family": "junctions of semiconductors and insulators", "design": {"substrate": "AlAs", "film": "SrO", "fit": 1}, "method": "One abrupt interface between two stoichiometric slabs in vacuum, at 0 K, with the film strained to the substrate. Indices are on the axes of each space group's standard setting. Each crystal was relaxed beforehand in r²SCAN+rVV10 in VASP. The learned potential PET-MAD ranked its faces and endings, and with D3 chose the arrangement, and but for magnetic metals and some other magnets set the film's thinning and inner displacements and each slab's far face, which DFT holds as they are. r²SCAN+rVV10 in our DFT code (PAW, 480 eV, dipole correction) relaxed up to 6 Å on each side of the interface, and the same atoms of each slab alone, for up to three pairs of endings. The values are those of the pair with the highest work of separation less the cost of its two cuts, which is the potential's less what the bare slabs gain in DFT. Band edges are those of the unstrained bulk crystals in HSE06, plus any spin–orbit shift from r²SCAN in VASP, lined up by the atoms' potentials in each slab's middle, and followed to the interface along any field there.", "check_against_measurements": {"summary": "The valence offsets were compared with published measurements on 103 pairs, whatever face was measured, and the conduction offsets on 40, many of them derived from measured gaps. They were 0.91 and 0.93 eV off (root mean square). Half of the valence offsets were within 0.38 eV, but 19 missed by over 1 eV, and the worst by 3.9 eV. Sorted afterwards, those with a face that is said to be made neutral by a partly filled plane, or with a warning of a field, did no better than predicting no change, and those with a gap of over 6 eV were about 1.2 eV off. The work and the dipole are unchecked. About a fifth of the library was added after this comparison: most of its magnets, ordered alloys and semimetals, every crystal of over 24 atoms, and those with Pr, Nd or a noble gas.", "properties": {"valence offset": {"bar": "missed, with a mean error in a change of 0.92 eV, against a bar of 0.35 and 1.76 for predicting no change", "least_change_taken_as_resolved": "0.95 eV"}, "conduction offset": {"bar": "missed, with a mean error in a change of 0.70 eV, against a bar of 0.35 and 1.42 for predicting no change", "least_change_taken_as_resolved": "0.95 eV"}}}, "known_limit": "Our DFT code often warns that a k-mesh, which is shifted off Γ, lacks the crystal's symmetry. For 107 bulk crystals with that warning, the HSE06 gaps were within 0.1 eV of VASP's. Its effect on the slabs is untested.", "warnings": ["Nothing tests how far the two crystals would react in time, or whether this interface could be grown. Other faces, endings or oxygen contents can give very different values."], "caution": "Some of these results are doubtful; see the notes after them.", "substrate": {"formula": "AlAs", "space_group": "F-43m", "lattice_lengths_A": [5.667, 5.667, 5.667], "face": "(100)", "cells_in_the_ending": 2, "outer_planes_before_relaxing": "Al, As₂ at 1.4 Å, Al₂ at 2.8 Å", "on_the_relaxed_bare_face": "each element's outermost atom lies at a depth of 0.0 Å for As and 0.0 Å for Al", "hse06_gap_eV": 1.98, "r2scan_rvv10_gap_without_spin_orbit_coupling_eV": 1.76, "spin_orbit_coupling_included": true, "bare_ionisation_energy_eV": 5.67, "bare_electron_affinity_eV": 3.69}, "film": {"formula": "SrO", "space_group": "Fm-3m", "lattice_lengths_A": [5.149, 5.149, 5.149], "face": "(100)", "cells_in_the_ending": 1, "outer_planes_before_relaxing": "SrO, SrO at 2.6 Å", "on_the_relaxed_bare_face": "each element's outermost atom lies at a depth of 0.0 Å for Sr and 0.1 Å for O", "note": "The lattice lengths are the unstrained crystal's, and the bare levels the strained film's.", "hse06_gap_eV": 4.77, "r2scan_rvv10_gap_without_spin_orbit_coupling_eV": 3.75, "spin_orbit_coupling_included": true, "bare_ionisation_energy_eV": 4.66, "bare_electron_affinity_eV": -0.12}, "fit": "5 cells of SrO(100) on 4 of AlAs(100), with [031] along [01-1], in 64.2 Å² and 126 atoms; the film is strained by −1.6% and −1.6% in the plane and +1.1% along its normal", "values": {"valence_offset_eV": -2.69, "conduction_offset_eV": 0.11, "work_of_separation_J_per_m2": 1.31, "shortest_distance_across_A": 1.78, "interface_dipole_eV": -3.7, "alignment": "between types I and II, as the two conduction edges are nearly level"}, "standard_errors": {}, "definitions": {"valence_offset_eV": "The film's valence edge less the substrate's.", "conduction_offset_eV": "The film's conduction edge less the substrate's.", "work_of_separation_J_per_m2": "The energy to part the interface into two relaxed slabs, with the film still strained.", "shortest_distance_across_A": "The shortest distance between an atom of the substrate and one of the film.", "interface_dipole_eV": "How far joining raises the film's levels against the substrate's, from where a common vacuum level puts them."}, "search": ["the learned potential PET-MAD, with D3's dispersion, relaxed 32 placings of 2 pairs of endings, and has a work of separation of 1.33 J/m² for this one", "AlAs(100) is made neutral by a partly filled outer plane, and ends, before relaxing and in 2 cells of its face, in Al, As₂ at 1.4 Å, Al₂ at 2.8 Å", "SrO ends, before relaxing and in one cell of its face, in SrO, SrO at 2.6 Å"], "other_endings": ["in the same DFT with AlAs ending in As, Al₂ at 1.4 Å, As₂ at 2.8 Å, which ranks 1.13 J/m² behind: valence offset −0.50 eV, conduction offset +2.30 eV, dipole −2.50 eV and work of separation 0.49 J/m², with a bare ionisation energy of 6.66 eV for AlAs and O–As nearest across (its joined cell's furthest atom, of As, moved 0.90 Å; less sure, for states deep in a bare slab's gap)"], "bonding": "shortest distance across 1.78 Å (O–Al, the film's atom first); contacts within 1.17 times their covalent radii and 0.7 Å of both atoms' shortest: O–Al 3.1 per nm² at 1.78–1.79 Å, Sr–As 9.3 per nm² at 3.10–3.52 Å", "structure": {"cell_A": [[0.0, 8.015, 0.0], [-8.015, 0.0, 0.0], [0.0, 0.0, 50.4]], "symbols": "Al As As Al Al As As Al Al As As Al Al As As Al Al As As Al Al As As Al Al As As Al Al As As Al Al As As Al Al As As Al Al As As Al Al As As Al Al As As Al Al As As Al Sr O Sr O Sr O Sr O Sr O Sr O Sr O Sr O Sr O Sr O Sr O Sr O Sr O Sr O Sr O Sr O Sr O Sr O Sr O Sr O Sr O Sr O Sr O Sr O Sr O Sr O Sr O Sr O Sr O Sr O Sr O Sr O Sr O Sr O Sr O", "substrate_atoms": 56, "positions_from_the_learned_potential_A": [[-2.0, 6.01, 7.52], [-2.0, 3.73, 7.34], [-6.01, 4.29, 7.34], [-4.01, 4.01, 8.81], [-0.0, 4.0, 8.81], [-0.02, 6.01, 10.26], [-8.0, 2.0, 10.26], [-2.0, 6.01, 11.67], [-2.0, 2.0, 11.67], [-2.0, 4.01, 13.09], [-6.01, 4.01, 13.09], [-0.0, 0.0, 14.5], [0.0, 4.01, 14.5], [-0.0, 6.01, 15.92], [0.0, 2.0, 15.92], [-2.0, 6.01, 17.34], [-2.0, 2.0, 17.34], [-2.0, 4.01, 18.76], [-6.01, 4.01, 18.76], [-0.01, 0.02, 20.17], [-0.01, 3.98, 20.16], [-0.03, 6.0, 21.51], [-0.05, 2.0, 21.64], [-6.02, 1.98, 23.0], [-5.99, 5.98, 22.82], [-1.97, 4.15, 24.59], [-5.67, 4.06, 24.33], [-7.72, 4.88, 25.2], [-6.01, 2.01, 7.52], [-6.01, 7.74, 7.34], [-2.0, 0.29, 7.34], [-8.01, 8.01, 8.81], [-4.01, 8.01, 8.81], [-4.02, 2.0, 10.26], [-3.99, 6.01, 10.26], [-6.01, 2.0, 11.67], [-6.01, 6.01, 11.67], [-6.01, 0.0, 13.09], [-2.0, 0.0, 13.09], [-4.01, 4.01, 14.5], [-4.01, 0.0, 14.5], [-4.01, 2.0, 15.92], [-4.01, 6.01, 15.92], [-6.01, 2.0, 17.34], [-6.01, 6.01, 17.34], [-6.01, 0.0, 18.76], [-2.0, 0.0, 18.76], [-4.0, 3.98, 20.17], [-3.99, 0.03, 20.17], [-3.97, 2.01, 21.65], [-3.95, 6.02, 21.51], [-1.99, 6.03, 22.99], [-2.0, 2.04, 23.17], [-6.35, 7.89, 24.33], [-2.01, 7.94, 24.57], [-4.25, 7.22, 25.2], [-0.34, 2.83, 43.06], [-5.95, 2.03, 42.99], [-5.95, 2.03, 40.49], [-0.34, 2.84, 40.48], [-0.34, 2.84, 37.89], [-5.95, 2.03, 37.89], [-5.95, 2.03, 35.28], [-0.34, 2.84, 35.28], [-0.34, 2.84, 32.68], [-5.95, 2.03, 32.68], [-5.95, 2.04, 30.07], [-0.33, 2.88, 30.06], [-0.41, 2.72, 27.45], [-5.95, 2.03, 27.66], [-5.15, 4.44, 43.06], [-2.74, 3.63, 42.99], [-2.74, 3.64, 40.49], [-5.15, 4.44, 40.48], [-5.15, 4.44, 37.89], [-2.74, 3.64, 37.89], [-2.74, 3.64, 35.28], [-5.15, 4.44, 35.28], [-5.15, 4.44, 32.68], [-2.74, 3.64, 32.68], [-2.75, 3.65, 30.12], [-5.19, 4.5, 30.02], [-5.06, 4.31, 27.33], [-2.75, 3.63, 27.77], [-6.75, 7.64, 43.06], [-4.35, 6.84, 42.99], [-4.35, 6.84, 40.49], [-6.75, 7.64, 40.48], [-6.75, 7.64, 37.89], [-4.35, 6.84, 37.89], [-4.35, 6.84, 35.28], [-6.75, 7.64, 35.28], [-6.75, 7.64, 32.68], [-4.35, 6.84, 32.68], [-4.34, 6.84, 30.11], [-6.72, 7.58, 30.02], [-6.84, 7.76, 27.38], [-4.34, 6.84, 26.94], [-3.55, 1.23, 43.06], [-1.14, 0.43, 42.99], [-1.14, 0.43, 40.49], [-3.55, 1.23, 40.48], [-3.54, 1.23, 37.89], [-1.14, 0.43, 37.89], [-1.14, 0.43, 35.28], [-3.54, 1.23, 35.28], [-3.54, 1.23, 32.68], [-1.14, 0.43, 32.68], [-1.14, 0.43, 30.13], [-3.56, 1.19, 30.07], [-3.48, 1.35, 27.46], [-1.14, 0.43, 27.76], [-1.94, 6.04, 43.06], [-7.55, 5.23, 42.99], [-7.55, 5.24, 40.49], [-1.94, 6.04, 40.48], [-1.94, 6.04, 37.89], [-7.55, 5.24, 37.89], [-7.55, 5.24, 35.28], [-1.94, 6.04, 35.28], [-1.94, 6.04, 32.68], [-7.55, 5.24, 32.68], [-7.56, 5.24, 30.1], [-1.95, 6.04, 30.04], [-1.95, 6.05, 27.36], [-7.6, 5.24, 26.95]], "relaxed_positions_A": [[-2.0, 6.01, 7.52], [-2.0, 3.73, 7.34], [-6.01, 4.29, 7.34], [-4.01, 4.01, 8.81], [-0.0, 4.0, 8.81], [-0.02, 6.01, 10.26], [-8.0, 2.0, 10.26], [-2.0, 6.01, 11.67], [-2.0, 2.0, 11.67], [-2.0, 4.01, 13.09], [-6.01, 4.01, 13.09], [0.0, 0.0, 14.5], [0.0, 4.01, 14.5], [0.0, 6.01, 15.92], [0.0, 2.0, 15.92], [-2.0, 6.01, 17.34], [-2.0, 2.0, 17.34], [-2.0, 4.01, 18.76], [-6.01, 4.01, 18.76], [-0.0, 0.03, 20.17], [-0.01, 3.98, 20.17], [-0.03, 6.01, 21.51], [-0.05, 2.0, 21.66], [-6.03, 1.98, 23.04], [-5.99, 5.97, 22.82], [-1.94, 4.17, 24.62], [-5.68, 4.07, 24.36], [-7.71, 4.98, 25.24], [-6.01, 2.01, 7.52], [-6.01, 7.74, 7.34], [-2.0, 0.29, 7.34], [-8.01, 8.01, 8.81], [-4.01, 8.01, 8.81], [-4.02, 2.0, 10.26], [-3.99, 6.01, 10.26], [-6.01, 2.0, 11.67], [-6.01, 6.01, 11.67], [-6.01, 0.0, 13.09], [-2.0, 0.0, 13.09], [-4.01, 4.01, 14.5], [-4.01, 0.0, 14.5], [-4.01, 2.0, 15.92], [-4.01, 6.01, 15.92], [-6.01, 2.0, 17.34], [-6.01, 6.01, 17.34], [-6.01, 0.0, 18.76], [-2.0, 0.0, 18.76], [-4.0, 3.97, 20.18], [-3.99, 0.03, 20.18], [-3.98, 2.0, 21.67], [-3.95, 6.01, 21.51], [-1.99, 6.04, 23.01], [-2.01, 2.04, 23.19], [-6.34, 7.86, 24.36], [-2.03, 7.93, 24.6], [-4.25, 7.14, 25.24], [-0.35, 2.83, 43.08], [-5.96, 2.03, 43.01], [-5.96, 2.04, 40.51], [-0.35, 2.84, 40.5], [-0.35, 2.84, 37.91], [-5.96, 2.04, 37.91], [-5.96, 2.04, 35.3], [-0.35, 2.84, 35.3], [-0.35, 2.84, 32.7], [-5.96, 2.04, 32.7], [-5.96, 2.04, 30.1], [-0.33, 2.88, 30.1], [-0.41, 2.73, 27.43], [-5.95, 2.03, 27.7], [-5.16, 4.44, 43.08], [-2.75, 3.63, 43.01], [-2.75, 3.64, 40.51], [-5.16, 4.44, 40.5], [-5.16, 4.44, 37.91], [-2.75, 3.64, 37.91], [-2.75, 3.64, 35.3], [-5.16, 4.44, 35.3], [-5.16, 4.44, 32.7], [-2.75, 3.64, 32.7], [-2.75, 3.64, 30.15], [-5.19, 4.5, 30.05], [-5.08, 4.31, 27.39], [-2.75, 3.63, 27.8], [-6.76, 7.64, 43.08], [-4.36, 6.84, 43.01], [-4.35, 6.84, 40.51], [-6.76, 7.65, 40.5], [-6.76, 7.65, 37.91], [-4.35, 6.84, 37.91], [-4.35, 6.84, 35.3], [-6.76, 7.65, 35.3], [-6.76, 7.65, 32.7], [-4.35, 6.84, 32.7], [-4.35, 6.85, 30.12], [-6.72, 7.59, 30.06], [-6.84, 7.77, 27.42], [-4.33, 6.82, 27.0], [-3.55, 1.23, 43.08], [-1.15, 0.43, 43.01], [-1.15, 0.43, 40.51], [-3.55, 1.23, 40.5], [-3.55, 1.23, 37.91], [-1.15, 0.43, 37.91], [-1.15, 0.43, 35.3], [-3.55, 1.23, 35.3], [-3.55, 1.23, 32.7], [-1.15, 0.43, 32.7], [-1.15, 0.44, 30.15], [-3.57, 1.19, 30.1], [-3.48, 1.35, 27.45], [-1.15, 0.44, 27.8], [-1.95, 6.04, 43.08], [-7.56, 5.24, 43.01], [-7.56, 5.24, 40.51], [-1.95, 6.04, 40.5], [-1.95, 6.04, 37.91], [-7.56, 5.24, 37.91], [-7.56, 5.24, 35.3], [-1.95, 6.04, 35.3], [-1.95, 6.04, 32.7], [-7.56, 5.24, 32.7], [-7.57, 5.24, 30.12], [-1.95, 6.04, 30.07], [-1.96, 6.05, 27.41], [-7.6, 5.27, 27.0]], "largest_force_eV_per_A": 0.075}, "notes_on_the_results": {"warnings": ["AlAs's bare levels, and so the dipole, are those of its partly filled plane, and may be far from a real surface's. So may the line-up, where the crystals hardly bond.", "Alone, the slab of AlAs has rearranged, moving an atom of Al by 1.3 Å. Its bare levels are that slab's, and the work is measured against it."]}, "run_times": ["structure search with the learned potential PET-MAD and D3 (126 atoms): 253 s on 16 vCPUs (AMD EPYC).", "r²SCAN+rVV10 potentials and edges of a bulk crystal in our DFT code, 2 runs (2 atoms): 4 to 6 s each on 16 vCPUs (AMD EPYC, Intel Xeon).", "HSE06 band edges of a bulk crystal in our DFT code, 2 runs (2 atoms): 6 s each on 16 vCPUs (AMD EPYC, Intel Xeon).", "r²SCAN+rVV10 relaxation of a slab in our DFT code, 5 runs (56 to 126 atoms): 31 to 1,584 s each on 16 vCPUs (AMD EPYC).", "r²SCAN+rVV10 single point of a slab in our DFT code, 5 runs (56 to 126 atoms): 29 to 272 s each on 16 vCPUs (AMD EPYC, Intel Xeon)."]}